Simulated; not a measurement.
{"material": "P6₃/mmc YCuO₂(11-20) on R3m MoS₂(0001)", "family": "junctions of semiconductors and insulators", "design": {"substrate": "MoS2 R3m", "film": "YCuO2", "fit": 1}, "method": "One abrupt interface between two stoichiometric slabs in vacuum, at 0 K, with the film strained to the substrate. Indices are on the axes of each space group's standard setting. Each crystal was relaxed beforehand in r²SCAN+rVV10 in VASP. The learned potential PET-MAD ranked its faces and endings, and with D3 chose the arrangement, and but for magnetic metals and some other magnets set the film's thinning and inner displacements and each slab's far face, which DFT holds as they are. r²SCAN+rVV10 in our DFT code (PAW, 480 eV, dipole correction) relaxed up to 6 Å on each side of the interface, and the same atoms of each slab alone, for up to three pairs of endings. The values are those of the pair with the highest work of separation less the cost of its two cuts, which is the potential's less what the bare slabs gain in DFT. Band edges are those of the unstrained bulk crystals in HSE06, plus any spin–orbit shift from r²SCAN in VASP, lined up by the atoms' potentials in each slab's middle, and followed to the interface along any field there.", "check_against_measurements": {"summary": "The valence offsets were compared with published measurements on 103 pairs, whatever face was measured, and the conduction offsets on 40, many of them derived from measured gaps. They were 0.91 and 0.93 eV off (root mean square). Half of the valence offsets were within 0.38 eV, but 19 missed by over 1 eV, and the worst by 3.9 eV. Sorted afterwards, those with a face that is said to be made neutral by a partly filled plane, or with a warning of a field, did no better than predicting no change, and those with a gap of over 6 eV were about 1.2 eV off. The work and the dipole are unchecked. About a fifth of the library was added after this comparison: most of its magnets, ordered alloys and semimetals, every crystal of over 24 atoms, and those with Pr, Nd or a noble gas.", "properties": {"valence offset": {"bar": "missed, with a mean error in a change of 0.92 eV, against a bar of 0.35 and 1.76 for predicting no change", "least_change_taken_as_resolved": "0.95 eV"}, "conduction offset": {"bar": "missed, with a mean error in a change of 0.70 eV, against a bar of 0.35 and 1.42 for predicting no change", "least_change_taken_as_resolved": "0.95 eV"}}}, "known_limit": "Our DFT code often warns that a k-mesh, which is shifted off Γ, lacks the crystal's symmetry. For 107 bulk crystals with that warning, the HSE06 gaps were within 0.1 eV of VASP's. Its effect on the slabs is untested.", "warnings": ["Nothing tests how far the two crystals would react in time, or whether this interface could be grown. Other faces, endings or oxygen contents can give very different values."], "substrate": {"formula": "MoS2", "space_group": "R3m", "lattice_lengths_A": [3.178, 3.178, 18.608], "face": "(0001)", "cells_in_the_ending": 1, "outer_planes_before_relaxing": "S, Mo at 1.6 Å", "on_the_relaxed_bare_face": "each element's outermost atom lies at a depth of 0.0 Å for S and 1.6 Å for Mo", "hse06_gap_eV": 1.41, "r2scan_rvv10_gap_without_spin_orbit_coupling_eV": 1.02, "spin_orbit_coupling_included": true, "bare_ionisation_energy_eV": 5.74, "bare_electron_affinity_eV": 4.33}, "film": {"formula": "YCuO2", "space_group": "P6_3/mmc", "lattice_lengths_A": [3.519, 3.519, 11.347], "face": "(11-20)", "cells_in_the_ending": 1, "outer_planes_before_relaxing": "Y₂Cu₂O₄, Y₂Cu₂O₄ at 1.8 Å", "on_the_relaxed_bare_face": "each element's outermost atom lies at a depth of 0.0 Å for O, 0.0 Å for Cu and 0.1 Å for Y", "note": "The lattice lengths are the unstrained crystal's, and the bare levels the strained film's.", "hse06_gap_eV": 3.93, "r2scan_rvv10_gap_without_spin_orbit_coupling_eV": 2.94, "spin_orbit_coupling_included": true, "bare_ionisation_energy_eV": 5.19, "bare_electron_affinity_eV": 1.26}, "fit": "1 cell of YCuO₂(11-20) on 8 of MoS₂(0001), with [1-100] along [1-210], in 70.0 Å² and 184 atoms; the film is strained by +4.3% and −3.0% in the plane and +0.0% along its normal", "values": {"valence_offset_eV": -0.07, "conduction_offset_eV": 2.45, "work_of_separation_J_per_m2": 0.5, "shortest_distance_across_A": 2.78, "interface_dipole_eV": -0.62, "alignment": "between types I and II, as the two valence edges are nearly level"}, "standard_errors": {}, "definitions": {"valence_offset_eV": "The film's valence edge less the substrate's.", "conduction_offset_eV": "The film's conduction edge less the substrate's.", "work_of_separation_J_per_m2": "The energy to part the interface into two relaxed slabs, with the film still strained.", "shortest_distance_across_A": "The shortest distance between an atom of the substrate and one of the film.", "interface_dipole_eV": "How far joining raises the film's levels against the substrate's, from where a common vacuum level puts them."}, "search": ["the learned potential PET-MAD, with D3's dispersion, relaxed 32 placings, and has a work of separation of 0.64 J/m² for this one", "MoS₂ ends, before relaxing and in one cell of its face, in S, Mo at 1.6 Å", "YCuO₂ ends, before relaxing and in one cell of its face, in Y₂Cu₂O₄, Y₂Cu₂O₄ at 1.8 Å"], "other_endings": [], "bonding": "shortest distance across 2.78 Å (Cu–S, the film's atom first); contacts within 1.17 times their covalent radii and 0.7 Å of both atoms' shortest: Y–S 2.9 per nm² at 2.92 Å", "structure": {"cell_A": [[6.355, 0.0, 0.0], [0.0, 11.007, 0.0], [0.0, 0.0, 56.0]], "symbols": "S Mo S S Mo S S Mo S S Mo S S Mo S S Mo S S Mo S S Mo S S Mo S S Mo S S Mo S S Mo S S Mo S S Mo S S Mo S S Mo S S Mo S S Mo S S Mo S S Mo S S Mo S S Mo S S Mo S S Mo S S Mo S S Mo S S Mo S S Mo S S Mo S S Mo S S Mo S S Mo S Y Y Cu Cu O O O O Y Y Cu Cu O O O O Y Y Cu Cu O O O O Y Y Cu Cu O O O O Y Y Cu Cu O O O O Y Y Cu Cu O O O O Y Y Cu Cu O O O O Y Y Cu Cu O O O O Y Y Cu Cu O O O O Y Y Cu Cu O O O O Y Y Cu Cu O O O O", "substrate_atoms": 96, "positions_from_the_learned_potential_A": [[1.59, 0.93, 7.06], [1.59, 2.76, 8.62], [1.59, 0.93, 10.17], [-0.0, 0.0, 13.21], [6.36, 1.83, 14.76], [0.0, 0.0, 16.32], [-0.0, 1.83, 19.41], [1.59, 0.92, 20.96], [0.0, 1.83, 22.52], [1.59, 0.92, 25.53], [1.58, 2.75, 27.08], [1.59, 0.92, 28.63], [4.76, 0.93, 7.06], [4.76, 2.76, 8.62], [4.76, 0.93, 10.17], [3.18, 0.0, 13.21], [3.18, 1.83, 14.76], [3.18, 0.0, 16.32], [3.18, 1.83, 19.41], [4.77, 0.92, 20.96], [3.18, 1.83, 22.52], [4.77, 0.92, 25.53], [4.79, 2.75, 27.08], [4.77, 0.92, 28.65], [3.18, 3.68, 7.06], [3.18, 5.51, 8.62], [3.18, 3.68, 10.17], [1.59, 2.75, 13.21], [1.59, 4.59, 14.76], [1.59, 2.75, 16.32], [1.59, 4.59, 19.41], [3.18, 3.67, 20.96], [1.59, 4.59, 22.52], [3.18, 3.68, 25.54], [3.18, 5.52, 27.08], [3.18, 3.67, 28.6], [1.59, 6.43, 7.06], [1.59, 8.26, 8.62], [1.59, 6.43, 10.17], [-0.0, 5.5, 13.21], [6.36, 7.34, 14.76], [0.0, 5.5, 16.32], [-0.0, 7.34, 19.41], [1.59, 6.42, 20.96], [0.0, 7.34, 22.52], [1.6, 6.42, 25.53], [1.58, 8.24, 27.08], [1.59, 6.42, 28.65], [6.35, 3.68, 7.06], [6.35, 5.51, 8.62], [6.35, 3.68, 10.17], [4.77, 2.75, 13.21], [4.77, 4.59, 14.76], [4.77, 2.75, 16.32], [4.77, 4.59, 19.41], [6.36, 3.67, 20.96], [4.77, 4.59, 22.52], [0.0, 3.67, 25.52], [0.01, 5.49, 27.08], [0.01, 3.67, 28.64], [4.76, 6.43, 7.06], [4.76, 8.26, 8.62], [4.76, 6.43, 10.17], [3.18, 5.5, 13.21], [3.18, 7.34, 14.76], [3.18, 5.5, 16.32], [3.18, 7.34, 19.41], [4.77, 6.42, 20.96], [3.18, 7.34, 22.52], [4.77, 6.41, 25.53], [4.79, 8.25, 27.08], [4.77, 6.42, 28.63], [3.18, 9.18, 7.06], [3.18, 0.01, 8.62], [3.18, 9.18, 10.17], [1.59, 8.26, 13.21], [1.59, 10.09, 14.76], [1.59, 8.26, 16.32], [1.59, 10.09, 19.41], [3.18, 9.17, 20.96], [1.59, 10.09, 22.52], [3.18, 9.17, 25.54], [3.18, 0.02, 27.08], [3.19, 9.17, 28.61], [6.35, 9.18, 7.06], [6.35, 0.01, 8.62], [6.35, 9.18, 10.17], [4.77, 8.26, 13.21], [4.77, 10.09, 14.76], [4.77, 8.26, 16.32], [4.77, 10.09, 19.41], [6.36, 9.17, 20.96], [4.77, 10.09, 22.52], [0.01, 9.17, 25.52], [0.0, 11.0, 27.08], [0.0, 9.17, 28.64], [3.23, 3.66, 48.8], [3.23, 9.16, 48.8], [1.34, 0.91, 48.86], [5.13, 6.41, 48.86], [1.3, 2.69, 48.93], [5.16, 4.63, 48.93], [5.16, 8.19, 48.92], [1.3, 10.13, 48.94], [0.05, 3.66, 47.36], [0.05, 9.17, 47.36], [4.24, 0.91, 47.16], [2.22, 6.42, 47.16], [4.29, 2.69, 47.21], [2.18, 4.64, 47.21], [2.18, 8.19, 47.21], [4.29, 10.14, 47.21], [3.23, 3.67, 45.43], [3.23, 9.17, 45.43], [1.12, 0.91, 45.5], [5.35, 6.42, 45.5], [1.12, 2.71, 45.49], [5.34, 4.62, 45.49], [5.34, 8.21, 45.49], [1.12, 10.13, 45.49], [0.05, 3.67, 43.72], [0.05, 9.17, 43.72], [4.3, 0.91, 43.72], [2.16, 6.42, 43.72], [4.3, 2.7, 43.72], [2.16, 4.63, 43.72], [2.16, 8.2, 43.72], [4.31, 10.14, 43.72], [3.23, 3.67, 41.96], [3.23, 9.17, 41.96], [1.12, 0.91, 41.96], [5.34, 6.42, 41.96], [1.13, 2.7, 41.96], [5.34, 4.63, 41.96], [5.34, 8.2, 41.96], [1.13, 10.14, 41.96], [0.05, 3.67, 40.2], [0.05, 9.17, 40.2], [4.3, 0.91, 40.2], [2.16, 6.42, 40.2], [4.3, 2.7, 40.2], [2.16, 4.63, 40.2], [2.16, 8.2, 40.2], [4.31, 10.14, 40.2], [3.23, 3.67, 38.44], [3.23, 9.17, 38.44], [1.12, 0.91, 38.44], [5.34, 6.42, 38.44], [1.13, 2.7, 38.44], [5.34, 4.63, 38.44], [5.34, 8.2, 38.44], [1.13, 10.14, 38.44], [0.05, 3.67, 36.68], [0.05, 9.17, 36.68], [4.3, 0.91, 36.68], [2.16, 6.42, 36.68], [4.3, 2.7, 36.68], [2.16, 4.63, 36.68], [2.16, 8.2, 36.68], [4.31, 10.14, 36.68], [3.23, 3.67, 34.96], [3.23, 9.17, 34.95], [1.13, 0.91, 34.92], [5.34, 6.42, 34.92], [1.13, 2.7, 34.94], [5.33, 4.62, 34.94], [5.34, 8.21, 34.94], [1.13, 10.13, 34.93], [0.05, 3.66, 33.06], [0.06, 9.16, 33.06], [4.26, 0.9, 33.25], [2.21, 6.41, 33.24], [4.28, 2.68, 33.2], [2.18, 4.63, 33.18], [2.18, 8.18, 33.2], [4.29, 10.14, 33.19], [3.23, 3.64, 31.56], [3.24, 9.15, 31.56], [1.28, 0.9, 31.58], [5.19, 6.4, 31.59], [1.28, 2.67, 31.54], [5.16, 4.62, 31.53], [5.17, 8.17, 31.55], [1.29, 10.13, 31.53]], "relaxed_positions_A": [[1.59, 0.93, 7.06], [1.59, 2.76, 8.62], [1.59, 0.93, 10.17], [0.0, 0.0, 13.21], [6.36, 1.83, 14.76], [0.0, 0.0, 16.32], [0.0, 1.83, 19.41], [1.59, 0.92, 20.96], [0.0, 1.83, 22.52], [1.59, 0.91, 25.57], [1.58, 2.73, 27.13], [1.59, 0.91, 28.7], [4.76, 0.93, 7.06], [4.76, 2.76, 8.62], [4.76, 0.93, 10.17], [3.18, 0.0, 13.21], [3.18, 1.83, 14.76], [3.18, 0.0, 16.32], [3.18, 1.83, 19.41], [4.77, 0.92, 20.96], [3.18, 1.83, 22.52], [4.78, 0.91, 25.59], [4.79, 2.74, 27.14], [4.78, 0.91, 28.71], [3.18, 3.68, 7.06], [3.18, 5.51, 8.62], [3.18, 3.68, 10.17], [1.59, 2.75, 13.21], [1.59, 4.59, 14.76], [1.59, 2.75, 16.32], [1.59, 4.59, 19.41], [3.18, 3.67, 20.96], [1.59, 4.59, 22.52], [3.19, 3.66, 25.59], [3.2, 5.51, 27.14], [3.18, 3.66, 28.67], [1.59, 6.43, 7.06], [1.59, 8.26, 8.62], [1.59, 6.43, 10.17], [0.0, 5.5, 13.21], [6.36, 7.34, 14.76], [0.0, 5.5, 16.32], [0.0, 7.34, 19.41], [1.59, 6.42, 20.96], [0.0, 7.34, 22.52], [1.59, 6.41, 25.59], [1.58, 8.25, 27.14], [1.59, 6.41, 28.71], [6.35, 3.68, 7.06], [6.35, 5.51, 8.62], [6.35, 3.68, 10.17], [4.77, 2.75, 13.21], [4.77, 4.59, 14.76], [4.77, 2.75, 16.32], [4.77, 4.59, 19.41], [6.36, 3.67, 20.96], [4.77, 4.59, 22.52], [0.01, 3.66, 25.58], [0.0, 5.49, 27.14], [0.01, 3.66, 28.7], [4.76, 6.43, 7.06], [4.76, 8.26, 8.62], [4.76, 6.43, 10.17], [3.18, 5.5, 13.21], [3.18, 7.34, 14.76], [3.18, 5.5, 16.32], [3.18, 7.34, 19.41], [4.77, 6.42, 20.96], [3.18, 7.34, 22.52], [4.78, 6.41, 25.57], [4.79, 8.24, 27.13], [4.78, 6.42, 28.7], [3.18, 9.18, 7.06], [3.18, 0.01, 8.62], [3.18, 9.18, 10.17], [1.59, 8.26, 13.21], [1.59, 10.09, 14.76], [1.59, 8.26, 16.32], [1.59, 10.09, 19.41], [3.18, 9.17, 20.96], [1.59, 10.09, 22.52], [3.18, 9.17, 25.59], [3.18, 0.01, 27.14], [3.19, 9.16, 28.67], [6.35, 9.18, 7.06], [6.35, 0.01, 8.62], [6.35, 9.18, 10.17], [4.77, 8.26, 13.21], [4.77, 10.09, 14.76], [4.77, 8.26, 16.32], [4.77, 10.09, 19.41], [6.36, 9.17, 20.96], [4.77, 10.09, 22.52], [0.01, 9.17, 25.58], [0.02, 10.99, 27.14], [0.01, 9.16, 28.7], [3.23, 3.67, 48.81], [3.23, 9.17, 48.81], [1.33, 0.91, 48.87], [5.13, 6.41, 48.86], [1.3, 2.69, 48.93], [5.16, 4.63, 48.94], [5.16, 8.19, 48.93], [1.3, 10.13, 48.94], [0.05, 3.67, 47.36], [0.05, 9.17, 47.36], [4.24, 0.92, 47.17], [2.22, 6.42, 47.17], [4.28, 2.69, 47.21], [2.17, 4.64, 47.22], [2.17, 8.2, 47.21], [4.28, 10.15, 47.22], [3.23, 3.67, 45.43], [3.23, 9.18, 45.43], [1.12, 0.92, 45.5], [5.34, 6.42, 45.5], [1.12, 2.71, 45.5], [5.34, 4.63, 45.5], [5.34, 8.22, 45.5], [1.12, 10.13, 45.5], [0.05, 3.67, 43.73], [0.05, 9.17, 43.73], [4.3, 0.92, 43.73], [2.16, 6.42, 43.73], [4.3, 2.7, 43.73], [2.15, 4.64, 43.73], [2.16, 8.21, 43.73], [4.3, 10.14, 43.73], [3.23, 3.67, 41.97], [3.23, 9.17, 41.97], [1.12, 0.92, 41.97], [5.34, 6.42, 41.97], [1.12, 2.7, 41.97], [5.33, 4.64, 41.97], [5.34, 8.21, 41.97], [1.13, 10.14, 41.97], [0.05, 3.67, 40.21], [0.05, 9.17, 40.21], [4.3, 0.92, 40.21], [2.16, 6.42, 40.21], [4.3, 2.7, 40.21], [2.15, 4.64, 40.21], [2.16, 8.21, 40.21], [4.3, 10.14, 40.21], [3.23, 3.67, 38.45], [3.23, 9.17, 38.45], [1.12, 0.92, 38.45], [5.34, 6.42, 38.45], [1.12, 2.7, 38.45], [5.33, 4.64, 38.45], [5.34, 8.21, 38.45], [1.13, 10.14, 38.45], [0.05, 3.67, 36.69], [0.05, 9.17, 36.69], [4.3, 0.92, 36.69], [2.16, 6.42, 36.69], [4.3, 2.7, 36.69], [2.15, 4.64, 36.69], [2.16, 8.21, 36.69], [4.3, 10.14, 36.69], [3.23, 3.67, 34.97], [3.23, 9.17, 34.97], [1.13, 0.92, 34.91], [5.33, 6.42, 34.91], [1.12, 2.71, 34.92], [5.33, 4.63, 34.92], [5.34, 8.21, 34.92], [1.13, 10.13, 34.92], [0.05, 3.67, 33.06], [0.05, 9.17, 33.06], [4.24, 0.91, 33.23], [2.22, 6.42, 33.22], [4.29, 2.69, 33.2], [2.17, 4.65, 33.19], [2.17, 8.19, 33.2], [4.29, 10.15, 33.2], [3.22, 3.66, 31.59], [3.23, 9.17, 31.59], [1.29, 0.91, 31.47], [5.16, 6.41, 31.47], [1.28, 2.69, 31.51], [5.17, 4.63, 31.49], [5.17, 8.19, 31.51], [1.29, 10.13, 31.49]], "largest_force_eV_per_A": 0.063}, "run_times": ["structure search with the learned potential PET-MAD and D3 (184 atoms): 292 s on 16 vCPUs (AMD EPYC).", "r²SCAN+rVV10 potentials and edges of a bulk crystal in our DFT code, 2 runs (3 to 8 atoms): 6 to 9 s each on 16 vCPUs (AMD EPYC).", "HSE06 band edges of a bulk crystal in our DFT code, 2 runs (3 to 8 atoms): 12 to 17 s each on 16 vCPUs (AMD EPYC).", "r²SCAN+rVV10 relaxation of a slab in our DFT code, 3 runs (88 to 184 atoms): 48 to 1,400 s each on 16 vCPUs (Intel Xeon).", "r²SCAN+rVV10 single point of a slab in our DFT code, 3 runs (88 to 184 atoms): 35 to 260 s each on 16 vCPUs (AMD EPYC, Intel Xeon)."]}